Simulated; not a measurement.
{"property": "how strain changes a point defect's energies", "host": "monoclinic HfO2", "formula": "HfO2", "defect": "Lu on a site of Hf paired with Ti on a site of Hf", "symbol": "Lu_Hf–Ti_Hf", "method": "Plane-wave PAW DFT, in a supercell of 144 sites with one k-point away from Γ, Gaussian smearing of 0.01 eV and no symmetry, at 0 K and without vibrations, dispersion or spin–orbit coupling. Each charge starts from its own lowest site, structure and spin, which a search of many sites, rebonded shapes and random moves had found in r²SCAN and HSE06, without strain and with an older build. HSE06 relaxed the atoms to 0.005 eV/Å without strain, and to 0.01 at each strain of the series. DD-r²SCAN, r²SCAN and HSEsol each moved the atoms again, without strain. Each method has its own lattice and elastic constants, and its cutoff's middle is 510 eV in HSE06, 570 eV in DD-r²SCAN, 570 eV in r²SCAN and 570 eV in HSEsol. DD-r²SCAN is a dielectric-dependent global hybrid on r²SCAN, whose 22.0% of exact exchange is the inverse of r²SCAN's optical permittivity. Each relaxed cell was searched for lower electronic states, with an open shell's net spin held. A strained one starts from the unstrained structure and magnetic order, so another form may come lower under strain. Dipoles come from the stress less the perfect supercell's, averaged over the defect's own symmetry. Charged formation energies have Kumagai and Oba's correction, with r²SCAN's static permittivity and its slope in the strain. Their dipoles take the band edge's own slope, in place of the program's estimated offset.", "known_error": "Against measurements, and as a share of their mean size, HSE06 missed the volumes of 12 dopants in Si, Ge, GaAs and diamond by 20% on average, the pressure shifts of 16 levels in Si, Ge, GaAs and InP by 19%, and the traceless dipoles of 6 defects in Si and diamond by 26%, with every clear sign right. Most of those levels' shifts are largely the band's own. No other host was checked, and so no oxide or nitride.", "definitions": "Strain and stress are positive in tension. The conventional cell's a lies along x and its b in the plane of x and y, and tensors are listed as xx, yy, zz, yz, xz and xy. The elastic dipole is minus the formation energy's slope in the strain, with the atoms' chemical potentials fixed. The relaxation volume is that energy's slope in the pressure, where 1 Å³ is 6.24 meV/GPa. It's the crystal's change of volume at a fixed number of sites. An atom's listed neighbours are only its nearest, and may leave out bonds that are over about a tenth longer. A charged defect's values depend on where its electrons go, and have the Fermi level tied to the valence band's top unless they name the conduction band. Where a strain splits either edge, dipoles and slopes take its mean, while the series takes the highest valence state and the lowest conduction one. Under biaxial strain the crystal is a film on the named plane with a free face, and under uniaxial stress a bar along the named direction with free sides, both by linear elasticity. The values hold only for the printed form and its copies under the host's symmetry. Any form on an unlike site or along an unlike bond wasn't strained, though it can lie close in energy and have slopes of the other sign.", "notes": ["By the search it can also take the charge -3, -2 and +2, at which it wasn't strained.", "All the methods share a supercell and k-point that needn't have the host's symmetry. Where an unpaired electron has nearly equal orbitals to choose from, that can pick one or turn the dipole.", "r²SCAN has no value for the charge +1, since a carrier spread over the supercell.", "r²SCAN has no value for the charge 0, since a carrier spread over the supercell."], "host_crystal": {"space_group": "P2_1/c", "a_b_c_Å": {"HSE06": [5.127, 5.174, 5.302], "DD-r²SCAN": [5.102, 5.164, 5.274], "r²SCAN": [5.113, 5.182, 5.295], "HSEsol": [5.083, 5.153, 5.247]}, "β_in_HSE06_degrees": 99.6, "volume_per_atom_Å3": {"HSE06": 11.56, "DD-r²SCAN": 11.42, "r²SCAN": 11.53, "HSEsol": 11.3}, "bulk_modulus_GPa": {"HSE06": 209, "DD-r²SCAN": 202, "r²SCAN": 195, "HSEsol": 197}, "elastic_constants_in_HSE06_GPa": {"C11": 358, "C12": 180, "C13": 107, "C15": 45, "C22": 421, "C23": 174, "C25": -9, "C33": 305, "C35": 2, "C44": 97, "C46": -11, "C55": 101, "C66": 141}, "band_gap_eV": {"HSE06": 5.72, "DD-r²SCAN": 6.59, "r²SCAN": 4.59, "HSEsol": 5.64}, "gap_under_pressure_meV_per_GPa": {"HSE06": 0.4, "DD-r²SCAN": 7.8, "r²SCAN": 5.4, "HSEsol": 11.3}, "dipole_to_add_per_unit_charge_for_the_conduction_band_in_HSE06_eV": [0.9, 1.7, -2.1, 0.0, -2.7, 0.0]}, "states": [{"charge": 1, "net_spin_μB": 2, "structure_in_HSE06": {"point_group_within_0.04_Å": "1", "in_words": "One Lu has 7 O at 2.13 to 2.30 Å, and lies on a site of Hf, which in the perfect crystal has 7 neighbours at a mean 2.15 Å. One Ti has 1 O at 1.81 Å and 6 O at 1.97 to 2.22 Å, and lies 0.15 Å from a site of Hf, which in the perfect crystal has 7 neighbours at a mean 2.15 Å. The largest moments, in μB, are 0.77 on O and 0.74 on O.", "nearest_atoms_Å": ["Lu -1.52 1.22 0.18", "Ti 1.51 -1.22 -0.18", "O 0.33 -0.05 0.54", "O 2.93 -0.20 -1.11", "O 2.04 -2.67 1.16", "O -0.18 -2.38 -0.45", "O 0.67 -0.65 -2.00", "O -0.31 2.84 -0.47", "O -2.20 -0.27 -1.24", "O 2.62 -0.25 1.44", "O 2.46 -2.82 -1.39", "O -3.08 2.45 1.29", "O -2.66 -0.29 1.46", "O -2.68 2.36 -1.44", "O -0.65 1.97 2.16"]}, "Bader_charges_and_volumes_in_HSE06": "Lu +2.25 e and 11.3 Å³; Ti +2.42 e and 7.0 Å³; the perfect host's Hf +2.77 e and 9.8 Å³; the perfect host's O -1.39 e and 12.5 Å³", "elastic_dipole_eV": {"HSE06": [2.4, 0.9, -0.8, 0.4, 0.5, 1.6], "DD-r²SCAN": [1.7, 1.1, -1.7, 0.2, 0.5, 1.6], "HSEsol": [0.8, -0.6, -3.1, 0.0, 0.5, 1.5]}, "relaxation_volume_Å3": {"HSE06": 0.5, "DD-r²SCAN": -0.2, "HSEsol": -1.2}, "relaxation_volume_with_the_Fermi_level_at_the_conduction_band_Å3": {"HSE06": 0.5, "DD-r²SCAN": 1.1, "HSEsol": 0.6}, "slopes_of_the_formation_energy": {"meV_per_%_of_biaxial_strain": {"(0 0 1)": {"HSE06": -39, "DD-r²SCAN": -42, "HSEsol": -30}}, "meV_per_%_of_strain_under_uniaxial_stress": {"[1 0 0]": {"HSE06": -19, "DD-r²SCAN": -11, "HSEsol": -10}}}}, {"charge": 0, "net_spin_μB": 1, "structure_in_HSE06": {"point_group_within_0.04_Å": "1", "in_words": "One Lu has 7 O at 2.13 to 2.33 Å, and lies on a site of Hf, which in the perfect crystal has 7 neighbours at a mean 2.15 Å. One Ti has 1 O at 1.81 Å and 6 O at 1.97 to 2.24 Å, and lies 0.16 Å from a site of Hf, which in the perfect crystal has 7 neighbours at a mean 2.15 Å. The largest moments, in μB, are 0.77 on O.", "nearest_atoms_Å": ["Lu -1.51 1.23 0.19", "Ti 1.51 -1.23 -0.20", "O 0.29 -0.07 0.50", "O 2.93 -0.23 -1.14", "O 2.03 -2.68 1.13", "O -0.19 -2.40 -0.47", "O 0.67 -0.67 -2.04", "O -0.29 2.80 -0.57", "O 2.57 -0.25 1.41", "O -2.20 -0.29 -1.26", "O -0.71 1.93 2.13", "O 2.46 -2.85 -1.42", "O -3.14 2.41 1.23", "O -2.67 -0.34 1.44", "O -2.69 2.34 -1.48"]}, "Bader_charges_and_volumes_in_HSE06": "Lu +2.24 e and 11.2 Å³; Ti +2.41 e and 7.0 Å³", "elastic_dipole_eV": {"HSE06": [1.8, -0.7, -1.1, -0.6, 0.1, 4.3], "DD-r²SCAN": [1.6, -0.9, -1.1, -0.8, 0.1, 4.8], "HSEsol": [1.1, -2.0, -1.6, -0.9, 0.0, 4.0]}, "relaxation_volume_Å3": {"HSE06": 0.0, "DD-r²SCAN": 0.0, "HSEsol": -0.4}, "slopes_of_the_formation_energy": {"meV_per_%_of_biaxial_strain": {"(0 0 1)": {"HSE06": -20, "DD-r²SCAN": -17, "HSEsol": -6}}, "meV_per_%_of_strain_under_uniaxial_stress": {"[1 0 0]": {"HSE06": -21, "DD-r²SCAN": -20, "HSEsol": -21}}}}, {"charge": -1, "net_spin_μB": 0, "structure_in_HSE06": {"point_group_within_0.1_Å": "1", "in_words": "One Lu has 7 O at 2.14 to 2.33 Å, and lies on a site of Hf, which in the perfect crystal has 7 neighbours at a mean 2.15 Å. One Ti has 5 O at 1.80 to 2.11 Å and 2 O at 2.31 to 2.46 Å, and lies on a site of Hf, which in the perfect crystal has 7 neighbours at a mean 2.15 Å.", "nearest_atoms_Å": ["Lu -1.40 1.27 0.23", "Ti 1.39 -1.27 -0.23", "O 0.45 0.06 0.53", "O -0.15 -2.36 -0.49", "O 0.75 -0.64 -2.03", "O 2.11 -2.66 1.15", "O 2.99 -0.22 -1.12", "O -0.19 2.86 -0.53", "O -2.11 -0.23 -1.23", "O -0.60 1.97 2.17", "O -3.03 2.45 1.26", "O 2.59 -2.85 -1.42", "O -2.56 -0.29 1.47", "O -2.58 2.38 -1.45", "O 2.72 -0.17 1.52"]}, "Bader_charges_and_volumes_in_HSE06": "Lu +2.24 e and 11.2 Å³; Ti +2.42 e and 7.2 Å³", "elastic_dipole_eV": {"HSE06": [3.3, -2.0, 0.5, 1.4, 0.4, 3.3], "DD-r²SCAN": [3.6, -2.5, 1.2, 1.1, 0.0, 3.3], "r²SCAN": [3.2, -2.1, 0.6, 1.0, -0.1, 2.7], "HSEsol": [3.4, -2.8, 1.2, 0.9, -0.4, 2.7]}, "relaxation_volume_Å3": {"HSE06": 0.9, "DD-r²SCAN": 1.6, "r²SCAN": 1.3, "HSEsol": 1.7}, "relaxation_volume_with_the_Fermi_level_at_the_conduction_band_Å3": {"HSE06": 0.9, "DD-r²SCAN": 0.4, "r²SCAN": 0.4, "HSEsol": -0.1}, "slopes_of_the_formation_energy": {"meV_per_%_of_biaxial_strain": {"(0 0 1)": {"HSE06": -7, "DD-r²SCAN": 1, "r²SCAN": -5, "HSEsol": 4}}, "meV_per_%_of_strain_under_uniaxial_stress": {"[1 0 0]": {"HSE06": -38, "DD-r²SCAN": -45, "r²SCAN": -40, "HSEsol": -46}}}}], "levels": [{"transition": "(+1/0)", "above_the_valence_band_eV": {"HSE06": 0.33, "DD-r²SCAN": 0.81, "HSEsol": 0.28}, "growth_of_its_distance_from_the_valence_band_meV_per_GPa": {"HSE06": -3, "DD-r²SCAN": 1, "HSEsol": 5}, "growth_of_its_distance_from_the_conduction_band_meV_per_GPa": {"HSE06": 3, "DD-r²SCAN": 6, "HSEsol": 6}}, {"transition": "(0/-1)", "above_the_valence_band_eV": {"HSE06": 0.51, "DD-r²SCAN": 1.0, "HSEsol": 0.48}, "growth_of_its_distance_from_the_valence_band_meV_per_GPa": {"HSE06": 6, "DD-r²SCAN": 10, "HSEsol": 13}, "growth_of_its_distance_from_the_conduction_band_meV_per_GPa": {"HSE06": -5, "DD-r²SCAN": -2, "HSEsol": -2}}], "agreement_of_the_methods": "Each of the defect's volumes and slopes has 3 to 4 methods. Of the 13 that aren't close to zero, they differ on the sign of 3 (the volume of the charge +1, the volume of the charge -1 at the conduction band and the shift of (+1/0) from the valence band), and their range is a median 54% of the largest size. They differ on the order of the charges' volumes.", "series_in_HSE06": {"hydrostatic_pressure": {"volume_change_%": [-1.5, 0.0, 1.5], "pressure_GPa": [3.05, 0.0, -3.16], "band_gap_eV": [5.732, 5.718, 5.723], "charge_+1": {"change_in_formation_energy_meV": [-6, 0, -21], "the_same_at_the_conduction_band_meV": [8, 0, -16], "mean_distance_from_Lu_to_its_7_nearest_O_Å": [2.233, 2.244, 2.257], "mean_distance_from_Ti_to_its_2_nearest_O_Å": [1.897, 1.894, 1.89]}, "charge_0": {"change_in_formation_energy_meV": [-3, 0, -5], "mean_distance_from_Lu_to_its_7_nearest_O_Å": [2.231, 2.243, 2.255], "mean_distance_from_Ti_to_its_2_nearest_O_Å": [1.895, 1.892, 1.889]}, "charge_-1": {"change_in_formation_energy_meV": [24, 0, -17], "mean_distance_from_Lu_to_its_7_nearest_O_Å": [2.23, 2.242, 2.256], "mean_distance_from_Ti_to_its_3_nearest_O_Å": [1.911, 1.906, 1.902]}, "(+1/0)_above_the_valence_band_eV": [0.337, 0.335, 0.35], "(0/-1)_above_the_valence_band_eV": [0.535, 0.508, 0.497]}, "biaxial_strain_on_(0 0 1)": {"strain_%": [-2.0, -1.0, 0.0, 1.0, 2.0], "stress_GPa": [-8.91, -4.41, 0.0, 4.24, 8.28], "volume_change_per_unit_strain": 1.08, "band_gap_eV": [5.882, 5.782, 5.718, 5.67, 5.63], "rise_of_the_valence_top_beyond_its_mean_slope_meV": [-37, -8, 0, -7, -28], "charge_+1": {"change_in_formation_energy_meV": [30, 27, 0, -50, -123], "the_same_at_the_conduction_band_meV": [194, 91, 0, -99, -211], "mean_distance_from_Lu_to_its_7_nearest_O_Å": [2.227, 2.235, 2.244, 2.253, 2.262], "mean_distance_from_Ti_to_its_2_nearest_O_Å": [1.879, 1.888, 1.894, 1.898, 1.901]}, "charge_0": {"change_in_formation_energy_meV": [21, 15, 0, -26, -64], "mean_distance_from_Lu_to_its_7_nearest_O_Å": [2.225, 2.234, 2.243, 2.252, 2.262], "mean_distance_from_Ti_to_its_2_nearest_O_Å": [1.877, 1.886, 1.892, 1.898, 1.901]}, "charge_-1": {"change_in_formation_energy_meV": [15, 7, 0, -10, -25], "mean_distance_from_Lu_to_its_7_nearest_O_Å": [2.228, 2.235, 2.242, 2.25, 2.258], "mean_distance_from_Ti_to_its_3_nearest_O_Å": [1.898, 1.903, 1.906, 1.91, 1.911]}, "(+1/0)_above_the_valence_band_eV": [0.326, 0.322, 0.335, 0.359, 0.394], "(0/-1)_above_the_valence_band_eV": [0.502, 0.5, 0.508, 0.524, 0.548]}, "uniaxial_stress_along_[1 0 0]": {"strain_%": [-1.0, 0.0, 1.0], "stress_GPa": [-2.48, 0.0, 2.59], "volume_change_per_unit_strain": 0.49, "band_gap_eV": [5.737, 5.718, 5.7], "charge_+1": {"change_in_formation_energy_meV": [13, 0, -24], "the_same_at_the_conduction_band_meV": [32, 0, -43], "mean_distance_from_Lu_to_its_7_nearest_O_Å": [2.241, 2.244, 2.248], "mean_distance_from_Ti_to_its_2_nearest_O_Å": [1.892, 1.894, 1.896]}, "charge_0": {"change_in_formation_energy_meV": [19, 0, -24], "mean_distance_from_Lu_to_its_7_nearest_O_Å": [2.24, 2.243, 2.246], "mean_distance_from_Ti_to_its_2_nearest_O_Å": [1.889, 1.892, 1.896]}, "charge_-1": {"change_in_formation_energy_meV": [39, 0, -38], "mean_distance_from_Lu_to_its_7_nearest_O_Å": [2.239, 2.242, 2.246], "mean_distance_from_Ti_to_its_3_nearest_O_Å": [1.909, 1.906, 1.904]}, "(+1/0)_above_the_valence_band_eV": [0.34, 0.335, 0.335], "(0/-1)_above_the_valence_band_eV": [0.529, 0.508, 0.493]}}, "run_times": ["HSE06 relaxation and search for lower states of the perfect supercell, in the DFT code (144 atoms): 42 s on one H200.", "HSE06 relaxation and search for lower states, in the DFT code, 3 runs (144 atoms): 44 to 54 s each on one H100.", "HSE06 relaxations and searches for lower states under strain of the perfect supercell, in the DFT code, 2 runs (144 atoms): 76 to 92 s each on one H200.", "HSE06 relaxations and searches for lower states under strain of the perfect supercell, in the DFT code (144 atoms): 138 s on one H100.", "HSE06 relaxations and searches for lower states under strain, in the DFT code, 3 runs (144 atoms): 284 to 382 s each on one H100.", "DD-r²SCAN relaxation and search for lower states of the perfect supercell, in the DFT code (144 atoms): 56 s on one H200.", "DD-r²SCAN relaxation and search for lower states, in the DFT code, 3 runs (144 atoms): 61 to 84 s each on one H100.", "r²SCAN relaxation and search for lower states of the perfect supercell, in the DFT code (144 atoms): 178 s on 16 vCPUs (AMD EPYC).", "r²SCAN relaxation and search for lower states, in the DFT code, 3 runs (144 atoms): 292 to 1,109 s each on 16 vCPUs (AMD EPYC 9755, Intel Xeon 6975P-C).", "HSEsol relaxation and search for lower states of the perfect supercell, in the DFT code (144 atoms): 58 s on one H100.", "HSEsol relaxation and search for lower states, in the DFT code, 3 runs (144 atoms): 58 to 83 s each on one H100."]}